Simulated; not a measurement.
{"formula": "CaSb2F12", "space_group": "C2", "property": "effective masses", "method": {"name": "r²SCAN+rVV10 without spin–orbit coupling or phonons, as the bare bands' conductivity masses, averaged over each edge's carriers at 300 K", "program": "The DFT code and BoltzTraP2 26.3.1", "known_error": "We have no test on bands as narrow as its holes', whose masses depend strongly on the functional, and whose real carriers often hop as small polarons, while in our tests the electrons' masses of 12 semiconductors were 8% off HSE06's."}, "notes": ["The layers lie in the ab plane.", "A carrier's mass is the harmonic mean over directions.", "The distance to the next band is the least at one k-point, among the states within 0.1 eV of the edge.", "Values are capped at 50 mₑ. A heavier mass is only rough, and the interpolation's noise can make it far too light.", "Coordinates of k are in the reciprocal axes of the conventional cell.", "The remaining notes are on the crystal's structure and ground state.", "The gap of a halide in r²SCAN+rVV10 is typically 25 to 35% too narrow, by our tests."], "caution": "The crystal's structure or ground state is in some doubt; see the notes after the results.", "structure": {"cell": {"a": 5.096, "b": 8.771, "c": 9.594, "beta": 100.69}, "sites": [["Ca", "2a", 0, 0, 0], ["Sb", "4c", 0.0962, 0.6661, 0.2765], ["F", "4c", 0.0956, 0.5188, 0.8573], ["F", "4c", 0.0995, 0.8121, 0.8574], ["F", "4c", 0.1589, 0.1678, 0.8576], ["F", "4c", 0.1881, 0.6643, 0.6269], ["F", "4c", 0.21, 0.0076, 0.6267], ["F", "4c", 0.2154, 0.3262, 0.6263]], "relaxed_in": "r²SCAN+rVV10", "starting_structure": "a guess, made by putting other elements into another crystal's structure, and relaxing or resizing it with learned potentials"}, "values": {"electron_mass_mₑ": 0.85, "electron_masses_by_direction_mₑ": {"at 6° from the normal to the ab plane": 0.81, "at 6° from a": 0.87, "along b": 0.88}, "electron_mass_within_layers_mₑ": 0.87, "electron_density_of_states_mass_mₑ": 0.83, "effective_density_of_conduction_states_at_300_K_per_cm3": 1.9e+19, "conduction_bottom_at": "Γ", "distance_to_the_next_conduction_band_eV": 0.74, "hole_mass_mₑ": 16, "hole_masses_by_direction_mₑ": {"along b": 7.0, "along a": 21, "normal to the ab plane": "over 50"}, "hole_mass_within_layers_mₑ": 10, "hole_density_of_states_mass_mₑ": 17, "effective_density_of_valence_states_at_300_K_per_cm3": 1.8e+21, "valence_top_at": "zone-boundary point k = (0, 1, 0)", "distance_to_the_next_valence_band_eV": 0.0}, "ground_state": {"method": "r²SCAN+rVV10", "program": "dft", "energy_above_hull_meV_per_atom": 7, "magnetic_order": "none"}, "notes_on_the_results": {"notes": ["Holes, whose edge lies at the zone-boundary point k = (0, 1, 0): 6.98 mₑ along b, 20.8 along a and 810 normal to the ab plane, with a harmonic mean of 15.6. Within the layers the mass runs from 6.98 mₑ along b to 20.8 along a, with a harmonic mean of 10.5. Their density-of-states mass, with all bands and valleys, is 17.2 mₑ. At the edge's own wavevector, the next band lies 0.12 eV lower. Among the states within 0.1 eV of the edge, that vertical distance falls to zero.", "The remaining notes are on the crystal's structure and ground state.", "The crystal's relaxation began in space group P1 with 15 atoms in the primitive cell, and ended within 0.03 Å of the higher symmetry of space group C2.", "The crystal lies 7 meV per atom above another structure of this formula, one built by analogy with a form of MnSb₂F₁₂, in space group P-1."]}, "run_times": {"this_property": ["r²SCAN+rVV10 single point with band energies, 5 runs (15 atoms, 60 k-points): from 21 s (bands at 132 k-points) to 40 s (bands at 320 k-points) on 16 vCPUs (AMD EPYC), summing to 2.4 min.", "r²SCAN+rVV10 single point with band energies (15 atoms, 60 k-points, bands at 1 k-point): 18 s on 4 vCPUs (AMD EPYC).", "BoltzTraP2, band interpolation and Boltzmann transport (15 atoms, 10 bands, 610 irreducible k-points): 15 s on 4 vCPUs (AMD EPYC).", "Together these used 40 vCPU-minutes."]}}